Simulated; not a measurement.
{"material": "P6₃/mmc RhTe(10-10) on Pnma SrGd₂O₄(001)", "family": "metals on semiconductors and insulators", "design": {"substrate": "SrGd2O4", "film": "RhTe", "fit": 1}, "method": "One abrupt interface between two stoichiometric slabs in vacuum, at 0 K, with the film strained to the substrate. Indices are on the axes of each space group's standard setting. Each crystal was relaxed beforehand in r²SCAN+rVV10 in VASP. The learned potential PET-MAD ranked its faces and endings, and with D3 chose the arrangement, and but for magnetic metals and some other magnets set the film's thinning and inner displacements and each slab's far face, which DFT holds as they are. r²SCAN+rVV10 in our DFT code (PAW, 480 eV, dipole correction) relaxed up to 6 Å on each side of the interface, and the same atoms of each slab alone, for up to three pairs of endings. The values are those of the pair with the highest work of separation less the cost of its two cuts, which is the potential's less what the bare slabs gain in DFT. Band edges are those of the unstrained bulk crystals in HSE06, plus any spin–orbit shift from r²SCAN in VASP, lined up by the atoms' potentials in each slab's middle, and followed to the interface along any field there.", "check_against_measurements": {"summary": "The barriers were compared with published measurements on 249 pairs, whatever face was measured and with a pair's two barriers related by its measured gap, and were 0.45 eV off for electrons and 0.53 for holes (root mean square), with the largest misses on wide gaps. Their differences between two substrates under one metal beat predicting none, though for electrons only narrowly without the gaps of over 5 eV, but those between two metals on one substrate didn't: they were 0.44 eV off against 0.38, though 70% of those measured at 0.2 eV or more had the right sign. The works were compared with those of 62 pairs, mostly from liquid drops on ceramics or glass and then raised by 28% (the median by which the solid metals' calculated surface energies exceed their liquids' measured surface tensions), and were 0.76 J/m² too high on average, most of all on nitrides, SiC and diamond, and their differences were worse than predicting none (1.04 against 0.54 J/m²). The dipole is unchecked. Where two metals' barriers were calculated to differ by 0.65 eV or more, the measured difference was typically a third of that, so a ranking of metals is the calculation's, and may not hold in real contacts. The 25 electron barriers that were calculated at 0.6 eV or less, with 1.5 eV or more for holes, were 0.5 eV too low on average. About a fifth of the library was added after this comparison: most of its magnets, ordered alloys and semimetals, every crystal of over 24 atoms, and those with Pr, Nd or a noble gas. Eleven electron barriers with those metals, seven of them Cr's, were then 0.77 eV off, or 0.43 without Cr on BN, which was 2.2 eV too low. Three more were stopped unfinished.", "properties": {"electron barrier": {"bar": "missed, with an error in a change of substrate of 0.63 eV, against a bar of 0.40 and 1.31 for predicting no change", "least_change_taken_as_resolved": "0.65 eV"}, "hole barrier": {"bar": "missed, with an error in a change of substrate of 0.80 eV, against a bar of 0.40 and 1.71 for predicting no change", "least_change_taken_as_resolved": "0.8 eV"}}, "failed": {"a barrier's change between two metals on one substrate": "an error of 0.44 eV, against a bar of 0.40 and 0.38 for predicting no change", "work of separation": "an error in a change of 1.04 J/m², against a bar of 0.45 and 0.54 for predicting no change"}}, "known_limit": "Against measurements of liquid metals on crystals with a gap, this method's works of separation did worse than predicting no change. They are those of ideal, clean faces, and can be many times the measured ones, above all on diamond, SiC and nitrides. Where our DFT code holds a lanthanide's 4f shell in the core, it uses pslibrary's PAW files with an added f projector. That projector was set by agreement with VASP, so a repeat in VASP isn't wholly independent.", "warnings": ["The 4f electrons of Gd are held in the core, as for a trivalent atom, by pslibrary's PAW files with an added f projector that was set by agreement with VASP.", "Only those faces of SrGd₂O₄ that have small cells were tried, so it may have one of lower energy.", "Nothing tests how far the two crystals would react in time, or whether this interface could be grown. Other faces, endings or oxygen contents can give very different values."], "substrate": {"formula": "SrGd2O4", "space_group": "Pnma", "lattice_lengths_A": [10.054, 3.45, 11.98], "face": "(001)", "cells_in_the_ending": 1, "outer_planes_before_relaxing": "O, O at 0.4 Å, Sr at 0.8 Å, Gd₂ at 1.3 Å", "on_the_relaxed_bare_face": "each element's outermost atom lies at a depth of 0.0 Å for O, 0.8 Å for Sr and 0.9 Å for Gd", "hse06_gap_eV": 5.09, "r2scan_rvv10_gap_without_spin_orbit_coupling_eV": 4.07, "spin_orbit_coupling_included": true, "bare_ionisation_energy_eV": 6.23, "bare_electron_affinity_eV": 1.14}, "film": {"formula": "RhTe", "space_group": "P6_3/mmc", "lattice_lengths_A": [4.006, 4.006, 5.693], "face": "(10-10)", "cells_in_the_ending": 1, "outer_planes_before_relaxing": "Te, Rh₂ at 1.2 Å, Te at 2.3 Å", "on_the_relaxed_bare_face": "each element's outermost atom lies at a depth of 0.0 Å for Te and 1.2 Å for Rh", "note": "The lattice lengths are the unstrained crystal's, and the bare levels the strained film's.", "bare_work_function_eV": 4.79}, "fit": "3 cells of RhTe(10-10) on 2 of SrGd₂O₄(001), with [1-21-3] along [010], in 69.4 Å² and 160 atoms; the film is strained by +2.3% and −0.9% in the plane and −0.7% along its normal", "values": {"electron_barrier_eV": 2.57, "hole_barrier_eV": 2.52, "work_of_separation_J_per_m2": 0.54, "shortest_distance_across_A": 2.11, "interface_dipole_eV": 1.09}, "standard_errors": {}, "definitions": {"electron_barrier_eV": "The substrate's conduction edge less the Fermi level.", "hole_barrier_eV": "The Fermi level less the substrate's valence edge.", "work_of_separation_J_per_m2": "The energy to part the interface into two relaxed slabs, with the film still strained.", "shortest_distance_across_A": "The shortest distance between an atom of the substrate and one of the film.", "interface_dipole_eV": "How far joining raises the film's levels against the substrate's, from where a common vacuum level puts them."}, "search": ["the learned potential PET-MAD, with D3's dispersion, relaxed 32 placings, and has a work of separation of 0.60 J/m² for this one", "SrGd₂O₄ ends, before relaxing and in one cell of its face, in O, O at 0.4 Å, Sr at 0.8 Å, Gd₂ at 1.3 Å", "RhTe ends, before relaxing and in one cell of its face, in Te, Rh₂ at 1.2 Å, Te at 2.3 Å", "the potential has no spin, and was given Y in place of Gd"], "other_endings": [], "bonding": "shortest distance across 2.11 Å (Te–O, the film's atom first); contacts within 1.17 times their covalent radii and 0.7 Å of both atoms' shortest: Te–O 1.4 per nm² at 2.11 Å, Te–Sr 2.9 per nm² at 3.32–3.49 Å, Te–Gd 1.4 per nm² at 3.36 Å", "structure": {"cell_A": [[6.901, 0.0, 0.0], [0.0, 10.054, 0.0], [0.0, 0.0, 50.4]], "symbols": "O O Sr Gd Gd O O O O Gd Gd Sr O O O O Sr Gd Gd O O O O Gd Gd Sr O O O O Sr Gd Gd O O O O Gd Gd Sr O O O O Sr Gd Gd O O O O Gd Gd Sr O O O O Sr Gd Gd O O O O Gd Gd Sr O O O O Sr Gd Gd O O O O Gd Gd Sr O O O O Sr Gd Gd O O O O Gd Gd Sr O O O O Sr Gd Gd O O O O Gd Gd Sr O O Te Rh Rh Te Te Rh Rh Te Te Rh Rh Te Te Rh Rh Te Te Rh Rh Te Te Rh Rh Te Te Rh Rh Te Te Rh Rh Te Te Rh Rh Te Te Rh Rh Te Te Rh Rh Te Te Rh Rh Te", "substrate_atoms": 112, "positions_from_the_learned_potential_A": [[0.86, 5.3, 6.69], [2.59, 2.18, 7.32], [0.86, 7.5, 7.45], [2.59, 4.38, 7.61], [0.86, 0.98, 7.81], [2.59, 9.36, 7.91], [2.59, 6.48, 8.93], [0.86, 3.81, 9.3], [0.86, 0.71, 9.95], [2.59, 9.22, 10.33], [0.86, 5.78, 10.38], [2.59, 2.59, 10.71], [0.86, 7.95, 11.14], [2.59, 5.13, 11.58], [2.59, 0.11, 12.38], [0.86, 2.87, 12.82], [2.59, 7.54, 13.18], [0.86, 0.75, 13.63], [2.59, 4.19, 13.65], [0.86, 5.76, 14.02], [0.86, 8.74, 14.76], [2.59, 1.31, 15.19], [2.59, 4.3, 15.92], [0.86, 5.86, 16.3], [2.59, 9.31, 16.32], [0.86, 2.51, 16.76], [2.59, 7.18, 17.12], [0.86, 9.95, 17.57], [0.86, 4.92, 18.37], [2.59, 2.15, 18.81], [0.86, 7.54, 19.17], [2.59, 4.28, 19.62], [0.86, 0.83, 19.64], [2.59, 9.33, 20.01], [2.59, 6.34, 20.75], [0.86, 3.72, 21.18], [0.86, 0.73, 21.92], [2.59, 9.22, 22.29], [0.86, 5.77, 22.31], [2.59, 2.51, 22.75], [0.86, 7.9, 23.12], [2.59, 5.13, 23.56], [2.58, 0.17, 24.26], [0.87, 2.91, 24.81], [2.59, 7.52, 25.24], [0.86, 0.75, 25.46], [2.59, 4.18, 25.6], [0.85, 5.68, 25.99], [0.82, 8.86, 26.54], [2.62, 1.32, 27.03], [2.63, 4.21, 27.97], [0.85, 5.84, 28.18], [2.52, 9.3, 28.1], [0.88, 2.36, 28.51], [2.58, 7.14, 28.14], [0.87, 0.07, 29.19], [4.31, 5.3, 6.69], [6.04, 2.18, 7.32], [4.31, 7.5, 7.45], [6.04, 4.38, 7.61], [4.31, 0.98, 7.81], [6.04, 9.36, 7.91], [6.04, 6.48, 8.93], [4.31, 3.81, 9.3], [4.31, 0.71, 9.95], [6.04, 9.22, 10.33], [4.31, 5.78, 10.38], [6.04, 2.59, 10.71], [4.31, 7.95, 11.14], [6.04, 5.13, 11.58], [6.04, 0.11, 12.38], [4.31, 2.87, 12.82], [6.04, 7.54, 13.18], [4.31, 0.75, 13.63], [6.04, 4.19, 13.65], [4.31, 5.76, 14.02], [4.31, 8.74, 14.76], [6.04, 1.31, 15.19], [6.04, 4.3, 15.92], [4.31, 5.86, 16.3], [6.04, 9.31, 16.32], [4.31, 2.51, 16.76], [6.04, 7.18, 17.12], [4.31, 9.95, 17.57], [4.31, 4.92, 18.37], [6.04, 2.15, 18.81], [4.31, 7.54, 19.17], [6.04, 4.28, 19.62], [4.31, 0.83, 19.64], [6.04, 9.33, 20.01], [6.04, 6.34, 20.75], [4.31, 3.72, 21.18], [4.31, 0.73, 21.92], [6.04, 9.22, 22.29], [4.31, 5.77, 22.31], [6.04, 2.51, 22.75], [4.31, 7.9, 23.12], [6.04, 5.13, 23.56], [6.04, 0.19, 24.25], [4.31, 2.92, 24.78], [6.03, 7.53, 25.18], [4.31, 0.76, 25.5], [6.04, 4.18, 25.6], [4.32, 5.7, 25.99], [4.35, 8.87, 26.57], [6.01, 1.35, 27.04], [6.02, 4.24, 27.92], [4.31, 5.88, 28.15], [6.08, 9.29, 28.15], [4.33, 2.42, 28.61], [6.04, 7.13, 28.48], [4.27, 0.01, 29.36], [0.65, 9.56, 43.71], [0.7, 2.0, 42.5], [2.9, 0.36, 42.49], [5.25, 1.18, 41.56], [1.8, 1.18, 40.28], [1.8, 3.7, 39.22], [4.1, 2.02, 39.22], [4.1, 9.56, 38.06], [0.65, 9.57, 36.89], [0.65, 2.03, 35.76], [2.95, 0.34, 35.75], [5.26, 1.18, 34.67], [1.79, 1.18, 33.42], [6.38, 0.37, 32.43], [1.84, 8.72, 32.37], [4.13, 9.62, 31.36], [2.95, 2.85, 43.71], [3.0, 5.35, 42.5], [5.2, 3.71, 42.49], [0.65, 4.53, 41.56], [4.1, 4.54, 40.28], [4.1, 7.05, 39.22], [6.4, 5.37, 39.22], [6.4, 2.86, 38.06], [2.95, 2.86, 36.89], [2.95, 5.38, 35.73], [5.25, 3.71, 35.74], [0.65, 4.54, 34.67], [4.08, 4.55, 33.42], [1.79, 3.7, 32.41], [4.09, 2.02, 32.43], [6.35, 2.9, 31.33], [5.25, 6.21, 43.71], [5.3, 8.7, 42.5], [0.6, 7.06, 42.49], [2.95, 7.88, 41.56], [6.4, 7.89, 40.28], [6.4, 0.35, 39.22], [1.8, 8.73, 39.22], [1.8, 6.21, 38.06], [5.25, 6.21, 36.89], [5.25, 8.72, 35.73], [0.65, 7.05, 35.74], [2.95, 7.9, 34.62], [6.4, 7.89, 33.39], [4.08, 7.05, 32.35], [6.41, 5.37, 32.44], [1.8, 6.15, 31.25]], "relaxed_positions_A": [[0.86, 5.3, 6.69], [2.59, 2.18, 7.32], [0.86, 7.5, 7.45], [2.59, 4.38, 7.61], [0.86, 0.98, 7.81], [2.59, 9.36, 7.91], [2.59, 6.48, 8.93], [0.86, 3.81, 9.3], [0.86, 0.71, 9.95], [2.59, 9.22, 10.33], [0.86, 5.78, 10.38], [2.59, 2.59, 10.71], [0.86, 7.95, 11.14], [2.59, 5.13, 11.58], [2.59, 0.11, 12.38], [0.86, 2.87, 12.82], [2.59, 7.54, 13.18], [0.86, 0.75, 13.63], [2.59, 4.19, 13.65], [0.86, 5.76, 14.02], [0.86, 8.74, 14.76], [2.59, 1.31, 15.19], [2.59, 4.3, 15.92], [0.86, 5.86, 16.3], [2.59, 9.31, 16.32], [0.86, 2.51, 16.76], [2.59, 7.18, 17.12], [0.86, 9.95, 17.57], [0.86, 4.92, 18.37], [2.59, 2.15, 18.81], [0.86, 7.54, 19.17], [2.59, 4.28, 19.62], [0.86, 0.83, 19.64], [2.59, 9.33, 20.01], [2.59, 6.34, 20.75], [0.86, 3.72, 21.18], [0.86, 0.73, 21.92], [2.59, 9.22, 22.29], [0.86, 5.77, 22.31], [2.59, 2.51, 22.75], [0.86, 7.9, 23.12], [2.59, 5.13, 23.56], [2.59, 0.16, 24.3], [0.87, 2.93, 24.79], [2.6, 7.56, 25.22], [0.86, 0.78, 25.52], [2.6, 4.19, 25.63], [0.87, 5.75, 26.04], [0.84, 8.85, 26.63], [2.62, 1.41, 27.07], [2.63, 4.25, 28.03], [0.86, 5.89, 28.24], [2.54, 9.35, 28.21], [0.89, 2.43, 28.6], [2.59, 7.19, 28.46], [0.88, 0.18, 29.29], [4.31, 5.3, 6.69], [6.04, 2.18, 7.32], [4.31, 7.5, 7.45], [6.04, 4.38, 7.61], [4.31, 0.98, 7.81], [6.04, 9.36, 7.91], [6.04, 6.48, 8.93], [4.31, 3.81, 9.3], [4.31, 0.71, 9.95], [6.04, 9.22, 10.33], [4.31, 5.78, 10.38], [6.04, 2.59, 10.71], [4.31, 7.95, 11.14], [6.04, 5.13, 11.58], [6.04, 0.11, 12.38], [4.31, 2.87, 12.82], [6.04, 7.54, 13.18], [4.31, 0.75, 13.63], [6.04, 4.19, 13.65], [4.31, 5.76, 14.02], [4.31, 8.74, 14.76], [6.04, 1.31, 15.19], [6.04, 4.3, 15.92], [4.31, 5.86, 16.3], [6.04, 9.31, 16.32], [4.31, 2.51, 16.76], [6.04, 7.18, 17.12], [4.31, 9.95, 17.57], [4.31, 4.92, 18.37], [6.04, 2.15, 18.81], [4.31, 7.54, 19.17], [6.04, 4.28, 19.62], [4.31, 0.83, 19.64], [6.04, 9.33, 20.01], [6.04, 6.34, 20.75], [4.31, 3.72, 21.18], [4.31, 0.73, 21.92], [6.04, 9.22, 22.29], [4.31, 5.77, 22.31], [6.04, 2.51, 22.75], [4.31, 7.9, 23.12], [6.04, 5.13, 23.56], [6.05, 0.18, 24.29], [4.32, 2.93, 24.77], [6.04, 7.56, 25.19], [4.32, 0.77, 25.54], [6.04, 4.18, 25.63], [4.33, 5.76, 26.03], [4.35, 8.85, 26.64], [6.02, 1.41, 27.08], [6.03, 4.26, 27.99], [4.33, 5.93, 28.22], [6.09, 9.33, 28.26], [4.33, 2.49, 28.64], [6.06, 7.18, 28.65], [4.3, 0.15, 29.44], [0.58, 9.54, 43.89], [0.63, 1.98, 42.67], [2.83, 0.34, 42.67], [5.18, 1.16, 41.74], [1.73, 1.17, 40.46], [1.73, 3.68, 39.4], [4.03, 2.01, 39.4], [4.03, 9.55, 38.24], [0.58, 9.55, 37.07], [0.59, 2.02, 35.96], [2.85, 0.3, 35.97], [5.18, 1.17, 34.87], [1.73, 1.13, 33.61], [6.31, 0.37, 32.65], [1.72, 8.64, 32.65], [4.07, 9.63, 31.45], [2.88, 2.84, 43.89], [2.93, 5.33, 42.67], [5.13, 3.69, 42.67], [0.58, 4.51, 41.74], [4.03, 4.52, 40.46], [4.03, 7.03, 39.4], [6.33, 5.36, 39.4], [6.33, 2.84, 38.24], [2.88, 2.84, 37.07], [2.88, 5.34, 35.95], [5.16, 3.66, 35.96], [0.58, 4.52, 34.86], [4.0, 4.52, 33.62], [1.71, 3.7, 32.64], [4.0, 1.98, 32.65], [6.27, 2.9, 31.51], [5.18, 6.19, 43.89], [5.23, 8.68, 42.67], [0.53, 7.04, 42.67], [2.88, 7.86, 41.74], [6.33, 7.87, 40.46], [6.33, 0.33, 39.4], [1.73, 8.71, 39.4], [1.73, 6.19, 38.24], [5.18, 6.2, 37.07], [5.19, 8.72, 35.98], [0.56, 7.0, 35.94], [2.87, 7.87, 34.84], [6.29, 7.89, 33.59], [3.98, 7.0, 32.65], [6.32, 5.35, 32.68], [1.72, 6.15, 31.48]], "largest_force_eV_per_A": 0.035}, "run_times": ["structure search with the learned potential PET-MAD and D3 (160 atoms): 176 s on 16 vCPUs (Intel Xeon).", "r²SCAN+rVV10 potentials and edges of a bulk crystal in our DFT code (28 atoms): 7 s on 16 vCPUs (AMD EPYC).", "HSE06 band edges of a bulk crystal in our DFT code (28 atoms): 85 s on 60 vCPUs (AMD EPYC).", "r²SCAN+rVV10 relaxation of a slab in our DFT code, 3 runs (112 to 160 atoms): 436 to 4,435 s each on 16 vCPUs (AMD EPYC, Intel Xeon).", "r²SCAN+rVV10 single point of a slab in our DFT code (160 atoms): 1,215 s on 60 vCPUs (Intel Xeon).", "r²SCAN+rVV10 single point of a slab in our DFT code (112 atoms): 402 s on 16 vCPUs (AMD EPYC).", "r²SCAN+rVV10 relaxation of a slab in our DFT code (48 atoms): 64 s on 16 vCPUs (Intel Xeon).", "r²SCAN+rVV10 single point of a slab in our DFT code (48 atoms): 120 s on 16 vCPUs (Intel Xeon)."]}